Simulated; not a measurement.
{"formula": "LuRuO4", "space_group": "P2_1/c", "property": "magnetic ground state among collinear orders", "method": {"name": "r²SCAN", "program": "dft", "known_error": "On insulators without a U in our tests, it told rightly whether a magnet has a net moment or is an antiferromagnet in 124 of 135, missed measured ordered moments by 0.4 μB on average, and gave an order to 9 of 22 that really have none. Its competing phases and elements may have used one too. Put on one zero, their energies agreed within 0.13 meV per atom in nine of ten, but about one magnetic run in fifty ended in another state."}, "notes": ["The moments are spins alone, and a site's is that within a sphere whose radius is about 0.4 of its atom's shortest bond. That holds only a third to three quarters of a 4d or 5d ion's spin.", "A label such as O1 counts that element's sites, in the structure's order."], "caution": "Some of these results are doubtful; see the notes after them.", "structure": {"cell": {"a": 7.408, "b": 5.214, "c": 7.298, "beta": 98.72}, "sites": [["Lu", "4e", 0.1527, 0.2176, 0.3892], ["Ru", "4e", 0.337, 0.729, 0.1959], ["O", "4e", 0.1078, 0.5205, 0.176], ["O", "4e", 0.1874, 0.0128, 0.1174], ["O", "4e", 0.3296, 0.6255, 0.9416], ["O", "4e", 0.4341, 0.1025, 0.8055]], "relaxed_in": "r²SCAN", "starting_structure": "a guess, made by putting other elements into another crystal's structure, and relaxing or resizing it with learned potentials"}, "values": {"magnetic_order": "antiferromagnetic", "kind_of_order_is_decided_in_this_method": true, "net_moment_μB_per_formula_unit": 0.0, "site_moments_μB": {"Ru": [1.36, -1.36], "O1": [0.05, -0.05], "O2": [0.15, -0.15], "O4": [0.03, -0.03]}, "list_of_orders": [{"order": "the ground state's order (spins opposed in all of the Ru–Ru pairs at 3.60 Å, all at 3.67 Å, none at 4.70 Å and none at 5.75 Å)", "energy_meV_per_magnetic_atom": -149}, {"order": "spins opposed in all of the Ru–Ru pairs at 3.60 Å, all at 3.67 Å, none at 4.70 Å and all at 5.75 Å", "energy_meV_per_magnetic_atom": -147}, {"order": "spins opposed in all of the Ru–Ru pairs at 3.60 Å, none at 3.67 Å, all at 4.70 Å and all at 5.75 Å", "energy_meV_per_magnetic_atom": -103}, {"order": "spins opposed in all of the Ru–Ru pairs at 3.60 Å, none at 3.67 Å, all at 4.70 Å and none at 5.75 Å", "energy_meV_per_magnetic_atom": -100}, {"order": "parallel spins", "energy_meV_per_magnetic_atom": 0}]}, "ground_state": {"method": "r²SCAN", "program": "dft", "energy_above_hull_meV_per_atom": 0}, "notes_on_the_results": {"notes": ["By their coarse meshes of k-points, the list's energies can be several meV off.", "In a separate calculation of its elastic constants at 0 K, a strain lowered the structure's energy, so it came out mechanically unstable. These values are for it undistorted.", "Spins are opposed in all of the Ru–Ru pairs at 3.56 Å and in all at 3.66 Å. The spins form (102) layers 1.4 to 1.7 Å apart, two up and two down. The pairs that O bridges at over 140° are Ru–O–Ru at 3.66 Å (141°), all opposed.", "This is the lowest state found from 15 collinear starts. The list's distances and energies, per Ru, are from rougher runs with fewer k-points, on the structure relaxed from parallel spins. With the two compared states relaxed and with the full k-points, this state lies 165 meV per Ru below parallel spins. The list leaves out further states, from −89 up.", "Without a U, the gap in r²SCAN of a compound with moments on an open d shell can be several times too narrow.", "The ground state leaves out spin–orbit coupling, which is strong on Ru, and can change or remove the moments, and with them the order and any gap."]}}